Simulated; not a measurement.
{"material": "amorphous Si₈₁Mg₁₄Y₅ oxynitride with 39% N", "family": "silicate, aluminate and oxynitride glasses", "design": {"Al": 0, "Mg": 14, "Sr": 0, "La": 0, "Y": 5, "Sc": 0, "Ta": 0, "Ti": 0, "nitrogen": 39}, "nominal_atomic_percent": {"Si": 31.95, "Mg": 5.52, "Y": 1.97, "O": 36.94, "N": 23.62}, "method": "One small cell of this glass, which a learned potential quenched from the melt. r²SCAN in the DFT code relaxed the atoms without spin, in a cell whose volume the potential had set, and HSE06 was run on the result. A gap lies between a cell's highest filled and lowest empty levels at Γ, so tail and defect states count. The formation energy is from the elements' crystals and O₂ and N₂ molecules, with no correction. The quench is many orders of magnitude faster than any real melt's, and the glass has no hydrogen or pores, so a deposited film may be denser or lighter. This composition may crystallise, unmix or lose nitrogen when it is really melted.", "check_against_measurements": "None of these values has been checked against measurements.", "atoms_in_the_cell": {"Mg": 5, "N": 19, "O": 30, "Si": 26, "Y": 1}, "shows_crystalline_order": false, "formation_energy_ev_per_atom": -2.18, "r2scan_gap_ev": 3.929, "hse06_gap_ev": 4.878, "relaxation": {"converged": true, "steps": 5, "energy_change_ev": -0.092, "largest_force_left_ev_per_angstrom": 0.061}, "structure_from_the_learned_potential": {"cubic_cell_side_angstrom": 10.008, "positions_angstrom": {"Mg": [[7.014, 6.567, 8.627], [7.658, 0.716, 0.855], [9.08, 8.271, 0.5], [4.55, 4.977, 1.976], [5.923, 9.713, 8.346]], "N": [[3.537, 2.779, 3.465], [7.296, 9.819, 6.604], [5.733, 3.091, 8.211], [5.4, 4.623, 3.831], [0.481, 2.772, 9.042], [10.0, 6.382, 5.319], [2.339, 1.893, 1.018], [9.663, 6.763, 2.336], [7.667, 3.044, 9.833], [2.244, 9.686, 5.696], [6.28, 9.573, 4.033], [1.582, 7.859, 3.612], [8.429, 2.216, 7.374], [9.766, 9.617, 6.984], [4.83, 3.303, 0.9], [3.085, 8.143, 7.923], [8.818, 8.529, 4.468], [9.904, 4.447, 6.734], [2.001, 0.51, 8.484]], "O": [[5.795, 1.957, 5.049], [0.997, 1.978, 6.497], [1.014, 8.22, 9.919], [4.469, 5.45, 7.884], [7.627, 4.88, 2.4], [4.946, 1.037, 2.157], [8.133, 6.526, 0.204], [8.016, 9.161, 1.95], [9.559, 1.747, 1.312], [1.203, 0.45, 3.12], [4.135, 3.55, 6.073], [5.443, 8.546, 1.784], [7.643, 5.129, 5.136], [2.026, 4.562, 4.862], [4.064, 7.362, 5.897], [5.955, 0.971, 9.813], [3.417, 8.966, 0.364], [8.159, 7.208, 6.933], [2.104, 5.802, 7.093], [9.707, 4.495, 0.909], [5.716, 7.963, 9.191], [3.641, 9.399, 3.596], [2.545, 4.978, 2.32], [8.286, 9.871, 9.185], [7.639, 4.942, 7.66], [4.81, 9.922, 6.523], [6.821, 7.039, 3.472], [4.086, 6.527, 0.857], [0.884, 3.011, 3.084], [3.087, 3.083, 8.491]], "Si": [[8.656, 5.622, 6.304], [6.852, 5.424, 3.76], [5.903, 2.602, 9.867], [3.909, 2.248, 1.835], [2.21, 3.872, 3.441], [2.27, 8.971, 9.184], [1.259, 0.414, 6.876], [8.482, 0.519, 7.696], [0.011, 7.35, 3.913], [9.329, 3.068, 0.264], [3.551, 8.86, 6.403], [8.715, 5.677, 1.484], [2.075, 9.377, 3.998], [1.014, 1.708, 2.143], [1.116, 5.301, 5.933], [2.056, 2.081, 9.289], [7.39, 3.386, 8.102], [8.599, 8.638, 6.145], [4.302, 3.785, 7.649], [4.808, 3.255, 4.606], [4.725, 7.945, 0.476], [6.083, 0.411, 5.488], [3.477, 6.595, 7.261], [0.01, 2.922, 7.381], [7.507, 8.536, 3.374], [5.033, 9.639, 2.885]], "Y": [[1.898, 6.919, 1.637]]}}, "structure_relaxed_by_dft": {"cubic_cell_side_angstrom": 10.008, "positions_angstrom": {"Mg": [[7.042, 6.572, 8.621], [7.655, 0.702, 0.838], [9.101, 8.25, 0.536], [4.548, 4.971, 1.964], [5.934, 9.699, 8.352]], "N": [[3.517, 2.765, 3.474], [7.304, 9.824, 6.599], [5.728, 3.081, 8.207], [5.414, 4.596, 3.823], [0.467, 2.749, 9.033], [9.998, 6.402, 5.324], [2.336, 1.9, 1.033], [9.673, 6.767, 2.322], [7.665, 3.022, 9.812], [2.239, 9.684, 5.712], [6.252, 9.542, 4.042], [1.562, 7.887, 3.616], [8.428, 2.241, 7.331], [9.767, 9.642, 6.966], [4.836, 3.282, 0.917], [3.096, 8.14, 7.934], [8.806, 8.52, 4.46], [9.917, 4.461, 6.736], [2.019, 0.51, 8.496]], "O": [[5.786, 1.939, 5.057], [1.02, 1.989, 6.511], [1.012, 8.232, 9.926], [4.474, 5.451, 7.882], [7.63, 4.865, 2.386], [4.947, 1.026, 2.156], [8.114, 6.53, 0.222], [8.003, 9.152, 1.952], [9.551, 1.772, 1.332], [1.191, 0.485, 3.147], [4.121, 3.551, 6.074], [5.439, 8.53, 1.798], [7.673, 5.116, 5.12], [2.028, 4.587, 4.854], [4.066, 7.368, 5.895], [5.944, 0.963, 9.81], [3.415, 8.941, 0.383], [8.163, 7.209, 6.933], [2.115, 5.81, 7.087], [9.705, 4.506, 0.87], [5.733, 7.964, 9.2], [3.623, 9.407, 3.604], [2.554, 4.98, 2.314], [8.286, 9.912, 9.164], [7.631, 4.933, 7.652], [4.823, 9.904, 6.529], [6.835, 7.011, 3.449], [4.122, 6.508, 0.837], [0.86, 3.066, 3.083], [3.086, 3.089, 8.507]], "Si": [[8.667, 5.62, 6.286], [6.865, 5.393, 3.752], [5.889, 2.589, 9.866], [3.909, 2.239, 1.852], [2.211, 3.888, 3.441], [2.273, 8.964, 9.198], [1.269, 0.42, 6.891], [8.484, 0.547, 7.677], [10.006, 7.342, 3.907], [9.32, 3.068, 0.26], [3.553, 8.857, 6.416], [8.718, 5.671, 1.486], [2.061, 9.4, 4.008], [1.002, 1.745, 2.167], [1.116, 5.321, 5.924], [2.051, 2.086, 9.305], [7.384, 3.38, 8.096], [8.605, 8.64, 6.134], [4.297, 3.785, 7.649], [4.801, 3.246, 4.603], [4.734, 7.935, 0.476], [6.086, 0.398, 5.485], [3.486, 6.595, 7.254], [0.008, 2.931, 7.366], [7.487, 8.518, 3.376], [5.013, 9.632, 2.89]], "Y": [[1.909, 6.931, 1.653]]}}, "run_times": ["a learned potential's quench at 7 K/ps in LAMMPS, 4 melts to a run, 4 runs (398 atoms): 4,513 to 4,726 s each on 4 vCPUs (AMD EPYC).", "a learned potential's quench of 6 small cells in LAMMPS (81 atoms): 292 s on 4 vCPUs (AMD EPYC).", "r²SCAN relaxation, 6 runs (76 to 84 atoms): 16 to 32 s each on 16 vCPUs (AMD EPYC, Intel Xeon).", "r²SCAN single point, 6 runs (76 to 84 atoms): 5 to 31 s each on 16 vCPUs (AMD EPYC, Intel Xeon).", "HSE06 single point, 6 runs (76 to 84 atoms): 10 to 45 s each on 16 vCPUs (AMD EPYC, Intel Xeon)."]}